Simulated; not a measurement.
{"reaction": "TaCl5 + SiH2I2 → TaCl4I + SiH2ClI", "what": "Exchange of ligands in the gas: Cl on Ta changes places with I on the Si of SiH2I2.", "about": "One reaction of two uncharged molecules in the gas. The first is a precursor for atomic layer or chemical vapour deposition, a fragment of one or the product of its earlier exchanges, and the other a co-reactant, etchant, by-product or radical that it may meet. Such reactions run where doses overlap, and are only analogues of those on a surface. The reaction was listed by rule, so the same pair may react faster in another way, and its molecules may never have been made. Each is taken as a monomer, though some, such as BH3 and many of Al's, dimerise. Formulas show which atoms are joined, and no multiple bonds.", "method": {"program": "PySCF 2.15.1, in Gaussian basis sets with density fitting. Elements beyond Kr have scalar-relativistic core potentials, and lighter ones no relativity.", "search": "The learned potential OrbMol-v2 searched each molecule's shapes, conformers and spins. It sought the path from random guesses with the bonds half made, and by drawing the free molecules together, and followed each saddle down on both sides. Isomers of one complex are taken to interconvert freely.", "structures": "The lowest few forms of each molecule and the lowest path's saddles were relaxed in ωB97X-D3(BJ), in def2-TZVP with def2-SVP on C and H. So were that path's intermediates, and the reactants' complex and the deepest one where the potential binds them by over 34 kJ/mol, in one whole spin. That functional also gave the harmonic vibrations (by finite differences), the dipoles, the Mayer bond orders and the Hirshfeld charges, whose free atoms are spherical, spin-restricted Hartree–Fock ones.", "energies": "Single points on those structures in def2-TZVPD, with no counterpoise correction. ωB97M-V is the main method, and each molecule has the spin that is lowest in it. Open shells are unrestricted, and so is a singlet saddle, pair's complex or molecule with a partly filled d shell, where ωB97X-D3(BJ) finds that lower. Those states were tested for stability only in that functional, from which the others start. The d⁰ molecules of Cr, Ru and Os were tested too, unless a doubt says otherwise, but are taken as open shells only where all four functionals prefer that by 8 kJ/mol or more, since exact exchange favours it. Other singlet molecules are restricted and untested. r²SCAN has no exact exchange, and usually puts barriers too low. Spin–orbit coupling is left out, but for the levels of free O, OH and halogen atoms, which are from separate first-order PBE0 runs in our DFT code.", "CCSD(T)": "On restricted Hartree–Fock orbitals with a frozen core, in def2-TZVPP, plus MP2's change on going to def2-QZVPP. It isn't extrapolated to a complete basis. Transition metals' outer s and p shells, and the d shells of Ga to Br and In to I, are correlated in these valence bases with no counterpoise correction, which overbinds their saddles and complexes (by up to 26 kJ/mol, or 39%, in a few tests in MP2).", "thermal_terms": "Ideal gases at 1 bar, of rigid rotors with unscaled harmonic vibrations, each in one conformer. The entropy of modes under about 100 cm⁻¹ is damped by Grimme's formula. All the methods share these terms.", "rates": "Transition-state theory from the free reactants over each saddle, with Eckart's tunnelling. That is in series with their meeting, as hard spheres 5 Å across, and with the products' parting, by detailed balance with such a meeting (or for a single product, with its falling apart at kT/h). They're forward rates, in the limit of high pressure, with any complex in a steady state. An error of 10 kJ/mol changes one eightfold at 300 °C. The shared entropies' error can be tenfold too, and isn't in the spread."}, "known_errors": ["Against measurements on small molecules, ωB97M-V missed three of our five marks. Its reaction enthalpies are off by 7 kJ/mol on average (8%) in 27 cases with no transition metal, which passed, and by 20 (24%) in 14 with one, which missed. Its 16 rates of abstraction are off threefold on average, which passed. Its 12 other rates are off twentyfold, and their changes between like cases by 106%, which missed. The worst are its only two of transition metals: Ti(NMe2)4 with NH3 is ten million times too slow, for no known reason, and Fe(CO)4 with H2, which changes spin, 20,000 times too fast. Its 20 activation energies are off by 7 kJ/mol (42%), which missed. In that order CCSD(T), which lacks that Ti case, is off by 6%, 16%, elevenfold, eightfold and 21%. Four more cases have no calculated rate. Nearly all the rates are of silanes and germanes, and none is of Mo, W, Ru, Rh or Ir, nor of an exchange between centres, a silylation, an addition to an oxo or a transfer of O.", "In 47 random cases with a rate, most of them small, a separate search from other random starts gave one over ten times higher in 1 (2%), by 300,000 times, and over ten times lower in 2.", "DFT refines only the potential's lowest saddle for a stage, unless that fails. "], "molecules": {"TaCl5": {"spin": "singlet", "reacting_bonds": ["Ta–Cl 2.27 Å, order 1.22"], "charges_e": ["Ta +0.61"], "dipole_D": 0.0, "symmetry_number": 6}, "SiH2I2": {"spin": "singlet", "reacting_bonds": ["Si–I 2.41 Å, order 1.18"], "charges_e": ["Si +0.24"], "dipole_D": 0.84, "symmetry_number": 2}, "TaCl4I": {"spin": "singlet", "reacting_bonds": ["Ta–I 2.61 Å, order 1.27"], "charges_e": ["Ta +0.54"], "dipole_D": 0.58, "symmetry_number": 2}, "SiH2ClI": {"spin": "singlet", "reacting_bonds": ["Si–Cl 2.04 Å, order 1.18"], "charges_e": ["Si +0.30"], "dipole_D": 1.06, "symmetry_number": 1}}, "reaction_enthalpy_at_298_K_kJ_mol": {"ωB97M-V": 1.6, "PW6B95-D3(BJ)": -1.6, "PBE0-D3(BJ)": 1.2, "r²SCAN-D4": 2.2, "CCSD(T)": -3.3, "range": "5.5 kJ/mol, of values near zero", "signs": "differ"}, "of_which_zero_point_kJ_mol": 0.5, "reaction_entropy_at_298_K_J_mol_K": 13.8, "ωB97M-V_reaction_free_energy_at_1_bar_kJ_mol": {"100 °C": -3.5, "200 °C": -4.9, "300 °C": -6.2, "400 °C": -7.5}, "paths": [{"whole_spin": "singlet", "tries": 192, "path": "The lowest found. A lower one may exist.", "stages": [{"saddle_between": "the reactants' complex and the products' complex, by descents in DFT", "imaginary_mode_cm-1": "118i", "enthalpy_over_the_free_reactants_at_298_K_kJ_mol": {"ωB97M-V": 65.8, "PW6B95-D3(BJ)": 53.4, "PBE0-D3(BJ)": 57.4, "r²SCAN-D4": 69.7, "CCSD(T)": 60.6, "range": "16.3 kJ/mol, 27% of their mean size", "signs": "agree"}, "of_which_zero_point_kJ_mol": 3.0, "entropy_at_298_K_J_mol_K": -180.2, "parting": ["Ta–Cl 2.56 Å, order 0.54", "Si–I 2.73 Å, order 0.63"], "forming": ["Ta–I 2.81 Å, order 0.72", "Si–Cl 2.30 Å, order 0.69"], "charge_on_the_first_reactants_atoms_e": -0.03, "structure_Å": "Ta 0.00 0.00 0.00; Cl -1.05 -1.97 -0.41; Cl 2.10 -0.94 -0.17; Cl 0.13 1.02 -2.01; Cl -1.96 1.06 0.60; Cl 0.12 -0.73 2.45; I 2.61 2.38 4.66; Si 1.89 0.40 3.39; H 1.54 -0.41 4.58; H 3.01 -0.19 2.64; I 1.30 2.09 1.34"}]}], "rates": {"°C": [100, 200, 300, 400], "log10_rate_constant_cm3_per_molecule_and_s": {"ωB97M-V": [-25.1, -23.1, -21.7, -20.7], "PW6B95-D3(BJ)": [-23.4, -21.7, -20.6, -19.7], "PBE0-D3(BJ)": [-23.9, -22.1, -20.9, -20.1], "r²SCAN-D4": [-25.7, -23.5, -22.0, -21.0], "CCSD(T)": [-24.4, -22.5, -21.2, -20.3], "range": [2.3, 1.8, 1.4, 1.3]}, "ωB97M-V_log10_chance_per_collision": [-15.4, -13.3, -12.0, -11.1], "ωB97M-V_limited_at_300_°C_by": "a saddle", "ωB97M-V_tunnelling_factor_at_the_highest_saddle": [1.0, 1.0, 1.0, 1.0]}, "run_times": ["search over shapes, conformers and spins, with the learned potential OrbMol-v2, 4 runs (5 to 6 atoms): 13 to 20 s each on 4 vCPUs (AMD EPYC).", "ωB97X-D3(BJ) relaxations and vibrations, and single points in four functionals, in PySCF, 2 runs (6 atoms): 623 to 661 s each on 8 vCPUs (AMD EPYC).", "ωB97X-D3(BJ) relaxations and vibrations, and single points in four functionals, in PySCF, 2 runs (5 atoms): 95 to 118 s each on 4 vCPUs (AMD EPYC).", "search for a reaction's path, with the learned potential OrbMol-v2, 2 runs (11 atoms): 173 to 364 s each on 16 vCPUs (AMD EPYC, Intel Xeon).", "ωB97X-D3(BJ) saddle search and vibrations, and single points in four functionals, in PySCF (11 atoms): 4,688 s on 16 vCPUs (AMD EPYC).", "CCSD(T) in a triple-zeta basis, and MP2 in that and a quadruple-zeta one, in PySCF (11 atoms): 7,526 s on 32 vCPUs (AMD EPYC).", "CCSD(T) in a triple-zeta basis, and MP2 in that and a quadruple-zeta one, in PySCF, 2 runs (6 atoms): 460 to 1,072 s each on 16 vCPUs (AMD EPYC).", "CCSD(T) in a triple-zeta basis, and MP2 in that and a quadruple-zeta one, in PySCF (5 atoms): 122 s on 8 vCPUs (AMD EPYC).", "CCSD(T) in a triple-zeta basis, and MP2 in that and a quadruple-zeta one, in PySCF (5 atoms): 82 s on 4 vCPUs (AMD EPYC)."]}